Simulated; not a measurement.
{"material": "amorphous Si₅₁Al₃₉Ti₁₀ oxide", "family": "silicate, aluminate and oxynitride glasses", "design": {"Al": 39, "Mg": 0, "Sr": 0, "La": 0, "Y": 0, "Sc": 0, "Ta": 0, "Ti": 10, "nitrogen": 0}, "nominal_atomic_percent": {"Si": 18.18, "Al": 13.9, "Ti": 3.56, "O": 64.35}, "method": "One small cell of this glass, which a learned potential quenched from the melt. r²SCAN in the DFT code relaxed the atoms without spin, in a cell whose volume the potential had set, and HSE06 was run on the result. A gap lies between a cell's highest filled and lowest empty levels at Γ, so tail and defect states count. The formation energy is from the elements' crystals and O₂ and N₂ molecules, with no correction. The quench is many orders of magnitude faster than any real melt's, and the glass has no hydrogen or pores, so a deposited film may be denser or lighter. This composition may crystallise or unmix when it is really melted.", "check_against_measurements": "None of these values has been checked against measurements.", "atoms_in_the_cell": {"Al": 10, "O": 51, "Si": 15, "Ti": 3}, "shows_crystalline_order": false, "formation_energy_ev_per_atom": -2.982, "r2scan_gap_ev": 3.065, "hse06_gap_ev": 4.48, "relaxation": {"converged": true, "steps": 6, "energy_change_ev": -0.133, "largest_force_left_ev_per_angstrom": 0.053}, "structure_from_the_learned_potential": {"cubic_cell_side_angstrom": 10.356, "positions_angstrom": {"Al": [[2.705, 4.664, 5.137], [4.233, 4.501, 7.784], [2.029, 7.362, 5.455], [7.349, 1.739, 6.242], [6.078, 0.352, 9.657], [6.552, 9.251, 2.218], [3.97, 5.787, 1.073], [5.811, 2.775, 1.516], [0.669, 9.778, 1.985], [4.115, 0.218, 1.676]], "O": [[9.094, 5.928, 0.991], [7.509, 9.898, 9.192], [7.615, 7.878, 2.013], [4.531, 8.727, 6.502], [5.341, 6.263, 0.074], [7.62, 2.268, 7.888], [3.742, 6.998, 2.262], [10.229, 10.151, 3.499], [1.989, 2.815, 1.71], [5.688, 10.065, 0.873], [8.872, 6.456, 5.644], [4.818, 9.287, 2.968], [3.597, 1.026, 0.206], [5.777, 4.149, 8.65], [2.57, 9.557, 1.951], [0.388, 0.846, 1.063], [7.003, 3.216, 5.34], [1.646, 7.453, 9.137], [9.445, 4.294, 4.201], [6.406, 2.158, 10.243], [1.151, 5.812, 5.037], [1.212, 8.181, 6.679], [2.472, 5.481, 0.303], [8.294, 8.908, 4.756], [7.992, 4.392, 9.597], [9.842, 8.867, 8.533], [3.575, 6.421, 5.622], [3.189, 4.223, 3.538], [4.832, 0.246, 8.383], [9.778, 6.762, 3.274], [4.453, 1.889, 2.448], [7.164, 3.219, 2.461], [1.911, 10.007, 8.468], [6.28, 7.143, 5.292], [1.41, 2.271, 9.515], [4.509, 4.043, 1.366], [0.226, 5.225, 9.24], [1.975, 3.099, 5.731], [2.479, 8.375, 4.175], [5.258, 6.283, 7.583], [7.662, 8.307, 7.119], [7.542, 0.164, 2.895], [7.813, 7.222, 9.321], [3.727, 0.958, 6.073], [8.594, 1.291, 4.955], [6.27, 0.41, 6.17], [3.552, 2.646, 8.01], [4.234, 3.906, 6.077], [9.946, 3.395, 0.701], [2.7, 5.269, 8.075], [10.207, 8.386, 1.333]], "Si": [[3.314, 2.511, 6.374], [8.261, 8.636, 8.585], [1.061, 8.636, 8.2], [3.394, 8.405, 2.892], [7.017, 3.16, 9.045], [8.718, 10.271, 3.987], [4.865, 10.313, 6.76], [3.387, 3.224, 2.339], [4.933, 7.167, 6.22], [7.798, 7.69, 5.657], [0.824, 2.315, 0.667], [9.899, 5.806, 4.541], [9.144, 7.314, 1.868], [9.485, 4.763, 10.334], [1.772, 5.834, 9.268]], "Ti": [[2.788, 1.162, 9.027], [8.112, 3.052, 3.991], [6.44, 6.053, 9.136]]}}, "structure_relaxed_by_dft": {"cubic_cell_side_angstrom": 10.356, "positions_angstrom": {"Al": [[2.695, 4.64, 5.123], [4.206, 4.478, 7.788], [2.041, 7.373, 5.466], [7.368, 1.714, 6.204], [6.112, 0.363, 9.641], [6.553, 9.273, 2.211], [3.985, 5.798, 1.089], [5.827, 2.765, 1.531], [0.642, 9.763, 1.951], [4.089, 0.21, 1.65]], "O": [[9.058, 5.917, 0.997], [7.56, 9.927, 9.207], [7.593, 7.885, 2.013], [4.541, 8.735, 6.527], [5.363, 6.286, 0.084], [7.559, 2.257, 7.864], [3.762, 7.008, 2.275], [10.237, 10.13, 3.48], [1.986, 2.808, 1.697], [5.684, 10.111, 0.865], [8.891, 6.455, 5.66], [4.803, 9.311, 2.947], [3.537, 1.013, 0.185], [5.75, 4.142, 8.655], [2.557, 9.546, 1.942], [0.367, 0.85, 1.054], [7.045, 3.201, 5.284], [1.68, 7.452, 9.199], [9.458, 4.287, 4.198], [6.412, 2.171, 10.233], [1.162, 5.819, 5.027], [1.234, 8.153, 6.718], [2.481, 5.465, 0.34], [8.297, 8.889, 4.728], [7.985, 4.399, 9.566], [9.861, 8.81, 8.576], [3.593, 6.435, 5.632], [3.199, 4.228, 3.517], [4.883, 0.265, 8.374], [9.758, 6.777, 3.279], [4.441, 1.889, 2.416], [7.194, 3.196, 2.455], [1.89, 9.999, 8.505], [6.296, 7.15, 5.325], [1.382, 2.301, 9.501], [4.529, 4.051, 1.369], [0.232, 5.236, 9.273], [1.977, 3.068, 5.689], [2.477, 8.386, 4.18], [5.262, 6.301, 7.613], [7.69, 8.342, 7.123], [7.563, 0.169, 2.888], [7.725, 7.267, 9.334], [3.725, 0.954, 6.091], [8.62, 1.275, 4.95], [6.27, 0.407, 6.121], [3.518, 2.652, 8.0], [4.218, 3.905, 6.075], [9.938, 3.397, 0.722], [2.695, 5.261, 8.106], [10.172, 8.372, 1.305]], "Si": [[3.304, 2.504, 6.37], [8.275, 8.642, 8.601], [1.081, 8.611, 8.241], [3.39, 8.418, 2.896], [7.002, 3.164, 9.025], [8.736, 10.255, 3.976], [4.883, 10.323, 6.763], [3.383, 3.229, 2.315], [4.947, 7.179, 6.244], [7.823, 7.695, 5.668], [0.812, 2.309, 0.659], [9.9, 5.805, 4.538], [9.11, 7.311, 1.869], [9.482, 4.763, 10.346], [1.776, 5.835, 9.307]], "Ti": [[2.729, 1.177, 9.023], [8.154, 3.023, 3.966], [6.442, 6.039, 9.139]]}}, "run_times": ["a learned potential's quench at 7 K/ps in LAMMPS, 4 melts to a run, 4 runs (401 to 404 atoms): 4,588 to 4,713 s each on 4 vCPUs (AMD EPYC).", "a learned potential's quench of 6 small cells in LAMMPS (84 atoms): 274 s on 4 vCPUs (AMD EPYC).", "r²SCAN relaxation, 6 runs (79 to 84 atoms): 38 to 105 s each on 16 vCPUs (AMD EPYC).", "r²SCAN single point, 6 runs (79 to 84 atoms): 6 to 11 s each on 16 vCPUs (AMD EPYC).", "HSE06 single point, 6 runs (79 to 84 atoms): 13 to 35 s each on 16 vCPUs (AMD EPYC)."]}